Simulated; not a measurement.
{"property": "how strain changes a point defect's energies", "host": "4H-SiC", "formula": "SiC", "defect": "S on a site of C paired with an interstitial H", "symbol": "S_C–H_i", "method": "Plane-wave PAW DFT, in a supercell of 160 sites with one k-point away from Γ, Gaussian smearing of 0.01 eV and no symmetry, at 0 K and without vibrations, dispersion or spin–orbit coupling. Each charge starts from its own lowest site, structure and spin, which a search of many sites, rebonded shapes and random moves had found in r²SCAN and HSE06, without strain and with an older build. HSE06 relaxed the atoms to 0.005 eV/Å without strain, and to 0.01 at each strain of the series. DD-r²SCAN and r²SCAN each moved the atoms again, without strain. Each method has its own lattice and elastic constants, and its cutoff's middle is 510 eV in HSE06, 570 eV in DD-r²SCAN and 570 eV in r²SCAN. DD-r²SCAN is a dielectric-dependent global hybrid on r²SCAN, whose 15.1% of exact exchange is the inverse of r²SCAN's optical permittivity. G₀W₀ gives only the slope of the host's gap, on r²SCAN's orbitals and lattice and among 6×6×2 k-points. Each relaxed cell was searched for lower electronic states. A strained one starts from the unstrained structure and magnetic order, so another form may come lower under strain. Dipoles come from the stress less the perfect supercell's, averaged over the defect's own symmetry. Charged formation energies have Kumagai and Oba's correction, with r²SCAN's static permittivity and its slope in the strain. Their dipoles take the band edge's own slope, in place of the program's estimated offset.", "known_error": "Against measurements, and as a share of their mean size, HSE06 missed the volumes of 12 dopants in Si, Ge, GaAs and diamond by 20% on average, the pressure shifts of 16 levels in Si, Ge, GaAs and InP by 19%, and the traceless dipoles of 6 defects in Si and diamond by 26%, with every clear sign right. Most of those levels' shifts are largely the band's own. No other host was checked, and so no oxide or nitride.", "definitions": "Strain and stress are positive in tension. The conventional cell's a lies along x and its b in the plane of x and y, and tensors are listed as xx, yy, zz, yz, xz and xy. The elastic dipole is minus the formation energy's slope in the strain, with the atoms' chemical potentials fixed. The relaxation volume is that energy's slope in the pressure, where 1 Å³ is 6.24 meV/GPa. It's the crystal's change of volume at a fixed number of sites. An atom's listed neighbours are only its nearest, and may leave out bonds that are over about a tenth longer. A charged defect's values depend on where its electrons go, and have the Fermi level tied to the valence band's top unless they name the conduction band. Where a strain splits either edge, dipoles and slopes take its mean, while the series takes the highest valence state and the lowest conduction one. Under biaxial strain the crystal is a film on the named plane with a free face, and under uniaxial stress a bar along the named direction with free sides, both by linear elasticity. Slopes are for the printed orientation under each equivalent plane or direction. The series takes at each sign the one that lowers the energy most, as if the defect could turn. The values hold only for the printed form and its copies under the host's symmetry. Any form on an unlike site or along an unlike bond (basal instead of along c, or the reverse) wasn't strained, though it can lie close in energy and have slopes of the other sign.", "notes": ["By the search it can also take the charge +3, at which it wasn't strained."], "host_crystal": {"space_group": "P6_3mc", "a_b_c_Å": {"HSE06": [3.073, 3.073, 10.056], "DD-r²SCAN": [3.069, 3.069, 10.048], "r²SCAN": [3.078, 3.078, 10.077]}, "volume_per_atom_Å3": {"HSE06": 10.28, "DD-r²SCAN": 10.25, "r²SCAN": 10.33}, "bulk_modulus_GPa": {"HSE06": 232, "DD-r²SCAN": 235, "r²SCAN": 227}, "elastic_constants_in_HSE06_GPa": {"C11": 528, "C12": 115, "C13": 57, "C33": 577, "C44": 171, "C66": 207}, "band_gap_eV": {"HSE06": 3.15, "DD-r²SCAN": 3.51, "r²SCAN": 2.61}, "gap_under_pressure_meV_per_GPa": {"HSE06": 2.3, "DD-r²SCAN": 3.0, "r²SCAN": 2.3, "G₀W₀": 4.4}, "dipole_to_add_per_unit_charge_for_the_conduction_band_in_HSE06_eV": [-2.6, -2.6, 6.8, 0.0, 0.0, 0.0]}, "states": [{"charge": 1, "net_spin_μB": 0, "structure_in_HSE06": {"point_group_within_0.1_Å": "m", "in_words": "One H lies between the sites, with 1 Si at 1.50 Å. One S has 3 Si at 2.17 to 2.18 Å and 1 Si at 2.34 Å, and lies on a site of C, which in the perfect crystal has 4 neighbours at a mean 1.88 Å. The host's other largest moves are Si by 0.51 Å and Si by 0.30 Å.", "nearest_atoms_Å": ["H 0.00 1.79 0.68", "S 0.00 -1.79 -0.68", "Si 0.00 0.41 0.12", "Si -1.74 -2.86 0.04", "Si 1.75 -2.86 0.04", "Si 0.00 -1.85 -2.86"]}, "Bader_charges_and_volumes_in_HSE06": "H -0.77 e and 4.3 Å³; S -1.61 e and 19.9 Å³; the perfect host's C -2.86 e and 16.3 Å³; the perfect host's Si +2.86 e and 4.3 Å³", "elastic_dipole_eV": {"HSE06": [18.4, 19.1, 15.5, 0.2, 0.0, 0.0], "DD-r²SCAN": [18.5, 19.2, 16.0, 0.2, 0.0, 0.0], "r²SCAN": [18.4, 19.0, 15.7, 0.2, 0.0, 0.0]}, "relaxation_volume_Å3": {"HSE06": 12.2, "DD-r²SCAN": 12.2, "r²SCAN": 12.5}, "relaxation_volume_with_the_Fermi_level_at_the_conduction_band_Å3": {"HSE06": 12.5, "DD-r²SCAN": 12.7, "r²SCAN": 12.8}, "slopes_of_the_formation_energy": {"meV_per_%_of_biaxial_strain": {"(0 0 1)": {"HSE06": -344, "DD-r²SCAN": -348, "r²SCAN": -345}}, "meV_per_%_of_strain_under_uniaxial_stress": {"[1 0 0]": {"HSE06": -132, "DD-r²SCAN": -135, "r²SCAN": -135}, "[1 1 0], [0 1 0]": {"HSE06": -138, "DD-r²SCAN": -141, "r²SCAN": -140}}}}], "agreement_of_the_methods": "Each of the defect's volumes and slopes has 3 methods. Of the 5 that aren't close to zero, they agree on every sign, and their range is a median 2% of the largest size.", "series_in_HSE06": {"hydrostatic_pressure": {"volume_change_%": [-1.5, 0.0, 1.5], "pressure_GPa": [3.6, 0.0, -3.38], "band_gap_eV": [3.153, 3.146, 3.138], "charge_+1": {"change_in_formation_energy_meV": [268, 0, -261], "the_same_at_the_conduction_band_meV": [275, 0, -269], "mean_distance_from_H_to_its_1_nearest_Si_Å": [1.495, 1.497, 1.498], "mean_distance_from_S_to_its_4_nearest_Si_Å": [2.202, 2.213, 2.225]}}, "biaxial_strain_on_(0 0 1)": {"strain_%": [-2.0, -1.0, 0.0, 1.0, 2.0], "stress_GPa": [-13.7, -6.58, 0.0, 6.06, 11.62], "volume_change_per_unit_strain": 1.8, "band_gap_eV": [2.986, 3.073, 3.146, 3.145, 3.042], "rise_of_the_valence_top_beyond_its_mean_slope_meV": [13, 3, 0, 64, 161], "charge_+1": {"change_in_formation_energy_meV": [702, 347, 0, -280, -524], "the_same_at_the_conduction_band_meV": [542, 274, 0, -281, -628], "mean_distance_from_H_to_its_1_nearest_Si_Å": [1.495, 1.496, 1.497, 1.498, 1.498], "mean_distance_from_S_to_its_4_nearest_Si_Å": [2.183, 2.198, 2.213, 2.229, 2.245]}}, "uniaxial_stress_along_[1 0 0]_unless_another_is_named": {"strain_%": [-1.0, 0.0, 1.0], "stress_GPa": [-5.12, 0.0, 4.87], "volume_change_per_unit_strain": 0.71, "band_gap_eV": [3.04, 3.146, 3.069], "rise_of_the_valence_top_beyond_its_mean_slope_meV": [55, 0, 50], "charge_+1": {"direction": ["[1 0 0]", null, "[1 1 0]"], "change_in_formation_energy_meV": [186, 0, -88], "the_same_at_the_conduction_band_meV": [80, 0, -165], "mean_distance_from_H_to_its_1_nearest_Si_Å": [1.498, 1.497, 1.498], "mean_distance_from_S_to_its_4_nearest_Si_Å": [2.209, 2.213, 2.22]}}}, "run_times": ["HSE06 relaxation and search for lower states of the perfect supercell, in the DFT code (160 atoms): 21 s on one H100.", "HSE06 relaxation and search for lower states, in the DFT code (161 atoms): 27 s on one H100.", "HSE06 relaxations and searches for lower states under strain of the perfect supercell, in the DFT code, 4 runs (160 atoms): 33 to 60 s each on one H200.", "HSE06 relaxations and searches for lower states under strain, in the DFT code (161 atoms): 129 s on one H100.", "DD-r²SCAN relaxation and search for lower states of the perfect supercell, in the DFT code (160 atoms): 26 s on one H100.", "DD-r²SCAN relaxation and search for lower states, in the DFT code (161 atoms): 29 s on one H100.", "r²SCAN relaxation and search for lower states of the perfect supercell, in the DFT code (160 atoms): 89 s on 8 vCPUs (AMD EPYC).", "r²SCAN relaxation and search for lower states, in the DFT code (161 atoms): 154 s on 8 vCPUs (AMD EPYC 9755)."]}